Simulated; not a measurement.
{"series": "Ordered monolayers: R = dodecyl; bare AlN(10-10); 4.32 molecules per nm²", "what_changes": "the head", "about": "These values are gathered from the members' own records, and the series may have further members that aren't given here. A pair of members is compared in the methods that have both. The methods disagree on it if two put it in opposite orders, each by more than any stated margin, and it's otherwise too close to tell if one is within that margin. Signs are counted likewise. A percentage is null where the mean size is within the margin. Agreement between methods doesn't show that they're right.", "quantities": [{"quantity": "the energy of the equation, per molecule, in eV", "members": [{"member": "R–COOH → RCOO* + H*", "rev-vdW-DF2": -4.87, "r²SCAN+rVV10": -5.09, "optB88-vdW": -5.41, "BEEF-vdW": -4.63}, {"member": "R–NH₂ → RNH₂*", "note": "Protons moved as it relaxed. In each cell the molecules have given 2 to the face, where by the equation they give none. The values are of the relaxed structure.", "rev-vdW-DF2": -3.29, "r²SCAN+rVV10": -3.46, "optB88-vdW": -3.77, "BEEF-vdW": -2.86}, {"member": "R–OH → RO* + H*", "rev-vdW-DF2": -4.05, "r²SCAN+rVV10": -4.27, "optB88-vdW": -4.56, "BEEF-vdW": -3.62}, {"member": "R–PO(OH)₂ → RPO₃H* + H*", "note": "Protons moved as it relaxed. In each cell the molecules have given 4 to the face, where by the equation they give 2. The values are of the relaxed structure. The molecules have pulled 1 Al a cell out of the face, so they may go on to etch it.", "rev-vdW-DF2": -6.54, "r²SCAN+rVV10": -6.97, "optB88-vdW": -7.18, "BEEF-vdW": -6.0}, {"member": "R–SH → RS* + H*", "rev-vdW-DF2": -3.9, "r²SCAN+rVV10": -4.08, "optB88-vdW": -4.36, "BEEF-vdW": -3.43}, {"member": "R–SO₃H → RSO₃* + H*", "rev-vdW-DF2": -5.23, "r²SCAN+rVV10": -5.55, "optB88-vdW": -5.82, "BEEF-vdW": -4.84}], "agreement": {"margin": 0.1, "r²SCAN+rVV10 against rev-vdW-DF2": {"on_each_member's_sign": {"agree": 6, "disagree": 0}, "on_each_pair's_order": {"agree": 15, "disagree": 0}, "mean_difference": -0.257, "mean_absolute_difference_as_percent_of_the_mean_size": 5.5, "mean_absolute_difference_in_changes_between_members_as_percent_of_their_mean_size": 8.2}, "optB88-vdW against rev-vdW-DF2": {"on_each_member's_sign": {"agree": 6, "disagree": 0}, "on_each_pair's_order": {"agree": 15, "disagree": 0}, "mean_difference": -0.537, "mean_absolute_difference_as_percent_of_the_mean_size": 11.5, "mean_absolute_difference_in_changes_between_members_as_percent_of_their_mean_size": 6.0}, "BEEF-vdW against rev-vdW-DF2": {"on_each_member's_sign": {"agree": 6, "disagree": 0}, "on_each_pair's_order": {"agree": 15, "disagree": 0}, "mean_difference": 0.417, "mean_absolute_difference_as_percent_of_the_mean_size": 9.0, "mean_absolute_difference_in_changes_between_members_as_percent_of_their_mean_size": 8.3}}}, {"quantity": "the change of work function, in eV"}]}